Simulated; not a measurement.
{"property": "nucleation of a metal on a surface: a small cluster, flat against heaped", "metal": "Cu", "atoms": 4, "substrate": "Si(110), with one H on each top Si atom", "series": ["Cu clusters on Si(110), with one H on each top Si atom, by the number of atoms", "Clusters of 4 atoms on Si(110), with one H on each top Si atom, by the metal", "Clusters of 4 Cu atoms, by the substrate"], "slab": "The slab was cut from the bulk crystal, with 5 atomic layers and an H-capped back. The lowest layer and its H are held. Its cell has 84 atoms.", "method": "Plane-wave PAW DFT, with a dipole correction, a 2×2 k-mesh shifted off Γ and 0.03 eV of Gaussian smearing, from which the energies are extrapolated to none. r²SCAN+rVV10 (cutoff 510 eV) chose the structures. PBEsol (510 eV) and rev-vdW-DF2 (510 eV) relaxed those again wherever they give a value, with no wider search. All are on r²SCAN+rVV10's lattice. HSE06+D3(BJ) (510 eV) gives single points on r²SCAN+rVV10's structures. In the DFT code each final energy had a search for lower electronic states with collinear spins, which doesn't try every magnetic order. There is no spin–orbit, zero-point or thermal term, and no vibrations were calculated. The free atom is in each method's lowest state, which needn't be the real atom's.", "search": "The learned potentials PET-MAD-S v1.6.0 and PET-OMat-S v1.0.0 (with D3) and a third one relaxed 450 random, grown and altered starts, and any that split or came within 4.3 Å of its periodic image was dropped. r²SCAN+rVV10 at 450 eV on a 1×1 k-mesh shifted off Γ began to relax 20 of their low structures, and went on with 4, of which 3 had the full settings. A potential also chose some of the relaxations' steps, but every structure here ends on DFT's own forces (at most 0.06 eV/Å, or 0.08 in the other relaxed methods).", "definitions": "A cluster is heaped if an atom sits on top of others, or stands over 1.2 Å above one and clearly further from the slab, so an upright one counts. Any other is called flat, and can be tilted, puckered or even three-dimensional. Either may be a saddle. One under which a bond of the slab has parted counts apart, as reacted. Reactions, alloying and defects weren't searched for. But for their difference, the energies are of the lower of flat and heaped, and a positive binding is a gain.", "known_errors": "This method missed our own marks against measurements. In r²SCAN+rVV10, dimers' binding on metals had a median error of 47% (0.09 eV; always guessing the measured median gives 34%), too strong in 6 of 14, with the right sign in 10 of 11 changes over 0.1 eV. Lone atoms' binding, nearly all on metals, had a median error of 26% (0.53 eV; always guessing the measured median gives 15%), too strong in 21 of 26, with the right sign in 48 of 62 changes over 0.1 eV. Whether the flat cluster of six is the lower gave the observed wetting in 50 of 59 pairs, and wrongly said 'wets' in 9 and 'does not wet' in 0, while guessing that metals alone are wetted gets 50. No nitride, silica or passivated face was among these. A search of twice the effort from another seed, on 25 random pairs of this sort, ended over 0.1 eV lower for 8 of 129 structures and as much higher for 1 (by at most 1.2 eV, or 11% of that one's binding against free atoms). It found 6 forms that the first hadn't, and missed 3. With a denser mesh (and a metal one layer thicker) or a wider sheet, the binding per atom of 12 clusters of four against free atoms moved by at most 0.09 eV (2%). Heaped less flat moved by at most 0.11 eV (10% of its mean size), but for one case whose new search missed the lowest heap, by 2.0 eV.", "doubts": ["Some of these results are doubtful; see the notes after them."], "energies_eV": {"heaped less flat, for the whole cluster (positive if flat is lower)": {"r²SCAN+rVV10": -0.42, "PBEsol": -0.41, "rev-vdW-DF2": -0.27, "HSE06+D3(BJ)": -0.42}, "binding per atom, against lone adatoms": {"r²SCAN+rVV10": 0.68, "PBEsol": 0.46, "rev-vdW-DF2": 0.75, "HSE06+D3(BJ)": 0.73}, "binding of the last atom, against a lone adatom": {"r²SCAN+rVV10": 1.57, "rev-vdW-DF2": 1.37}, "energy per atom over the bulk metal": {"r²SCAN+rVV10": 1.66, "PBEsol": 1.48, "rev-vdW-DF2": 1.5}, "binding per atom, against free atoms": {"r²SCAN+rVV10": 2.47, "PBEsol": 2.59, "rev-vdW-DF2": 2.1, "HSE06+D3(BJ)": 2.02}, "binding against two clusters, of 2 and 2 atoms": {"r²SCAN+rVV10": 1.7, "PBEsol": 1.55, "rev-vdW-DF2": 1.32, "HSE06+D3(BJ)": 1.53}}, "agreement_on_the_sign": {"heaped less flat, for the whole cluster (positive if flat is lower)": "all 4 methods agree", "binding per atom, against lone adatoms": "all 4 methods agree"}, "reacted_over_the_lowest_intact_in_r²SCAN+rVV10_eV": -1.12, "structures_in_r²SCAN+rVV10": {"surface_cell_ang": [[11.53, 0.0], [0.0, 10.87]], "flat": {"shape": "planar", "raised_atoms": 0, "distances_between_neighbours_ang": [2.24, 2.37, 2.37, 2.42, 2.42], "each_atom's_nearest_in_the_slab_ang": ["H 1.64, Si 2.34", "H 1.69, Si 2.41, Si 2.60", "H 1.64, Si 2.34", "H 1.69, Si 2.41, Si 2.60"], "heights_over_the_clean_slab's_highest_atom_but_H_ang": [2.4, 1.98, 2.4, 1.98], "largest_move_of_a_slab_atom_but_H_ang": 0.16, "atoms'_Hirshfeld_moments_muB": [0.0, 0.0, 0.0, 0.0], "moment_of_the_cell_muB": 0.0, "highest_filled_and_lowest_empty_level_on_the_mesh_from_the_vacuum_eV": [-4.39, -3.53], "binding_within_the_cluster_lifted_off_and_frozen_eV": 6.67, "binding_of_that_frozen_cluster_to_the_slab_eV": 2.8, "distance_to_its_periodic_image_ang": 8.3, "atoms_from_its_middle_ang": ["Cu 0.55 -0.97 0.21", "Cu 1.78 1.07 -0.21", "Cu -0.55 0.98 0.21", "Cu -1.78 -1.07 -0.21"], "nearest_slab_atoms_ang": ["H -1.12 1.86 -1.05", "H 1.12 -1.86 -1.05", "H 3.12 1.66 -1.04", "H -3.12 -1.67 -1.04", "Si -1.02 0.60 -2.05", "Si 1.02 -0.60 -2.05", "Si 2.96 0.68 -2.27", "Si -2.96 -0.69 -2.27", "H 0.97 3.87 -0.95", "H -0.97 -3.87 -0.95"]}, "heaped": {"shape": "planar", "raised_atoms": 3, "distances_between_neighbours_ang": [2.3, 2.32, 2.32, 2.46, 2.46], "each_atom's_nearest_in_the_slab_ang": ["Si 2.32, Si 2.32, Si 2.32, Si 2.45, Si 2.46, Si 2.47", "H 1.60, Si 2.26", "H 2.98", "H 1.60, Si 2.26"], "heights_over_the_clean_slab's_highest_atom_but_H_ang": [-0.39, 1.77, 3.73, 1.77], "largest_move_of_a_slab_atom_but_H_ang": 0.21, "bader_charge_e": -0.1, "atoms'_Hirshfeld_moments_muB": [0.0, 0.0, 0.0, 0.0], "moment_of_the_cell_muB": 0.0, "highest_filled_and_lowest_empty_level_on_the_mesh_from_the_vacuum_eV": [-4.39, -3.38], "binding_within_the_cluster_lifted_off_and_frozen_eV": 6.69, "binding_of_that_frozen_cluster_to_the_slab_eV": 3.21, "distance_to_its_periodic_image_ang": 9.2, "atoms_from_its_middle_ang": ["Cu 0.00 0.29 -2.11", "Cu 1.15 0.06 0.05", "Cu 0.00 -0.41 2.01", "Cu -1.15 0.06 0.05"], "nearest_slab_atoms_ang": ["H -2.61 0.68 -0.14", "H 2.61 0.68 -0.15", "Si -2.02 1.33 -1.61", "Si 2.01 1.33 -1.61", "Si 0.00 -1.54 -3.54", "Si 0.00 2.71 -1.74", "Si 1.94 -0.06 -3.59", "Si -1.94 -0.06 -3.59", "H -0.01 -2.23 -0.36", "Si -0.01 -2.98 -1.66", "H -3.80 -1.94 -0.47", "H 3.80 -1.94 -0.47"]}, "reacted": {"shape": "planar", "distances_between_neighbours_ang": [2.3, 2.3, 2.33, 2.33], "each_atom's_nearest_in_the_slab_ang": ["H 1.64, H 1.65, Si 2.38, Si 2.65, Si 2.69", "H 3.01, H 3.23, H 3.36", "H 1.62, Si 2.31", "H 1.67, Si 2.42, Si 2.54, Si 2.64"], "heights_over_the_clean_slab's_highest_atom_but_H_ang": [1.45, 3.68, 2.25, 1.46], "slab_bonds_parted": {"H–Si": 1}, "largest_move_of_a_slab_atom_but_H_ang": 0.23, "bader_charge_e": 0.48, "atoms'_Hirshfeld_moments_muB": [0.0, 0.0, 0.0, 0.0], "moment_of_the_cell_muB": 0.0, "highest_filled_and_lowest_empty_level_on_the_mesh_from_the_vacuum_eV": [-4.8, -3.47], "distance_to_its_periodic_image_ang": 7.2, "atoms_from_its_middle_ang": ["Cu 2.60 0.19 -0.76", "Cu -1.33 -0.36 1.47", "Cu 0.45 -0.05 0.04", "Cu -1.72 0.23 -0.75"], "nearest_slab_atoms_ang": ["H 1.93 -0.18 0.71", "H 4.22 0.11 -0.99", "H -3.37 0.13 -0.98", "H 2.34 -2.05 -1.02", "Si 0.36 0.90 -2.06", "H -1.57 -2.07 -1.00", "Si 4.19 1.08 -2.28", "Si -3.41 1.08 -2.27", "Si -1.47 2.40 -2.22", "Si 2.22 2.38 -2.20", "H -1.53 3.29 -1.02", "H 2.29 3.26 -0.99"]}}, "states_in_HSE06+D3(BJ)": {"flat": {"moment_of_the_cell_muB": 0.0, "highest_filled_and_lowest_empty_level_on_the_mesh_from_the_vacuum_eV": [-4.39, -3.3]}, "heaped": {"moment_of_the_cell_muB": 0.0, "highest_filled_and_lowest_empty_level_on_the_mesh_from_the_vacuum_eV": [-4.46, -3.18]}, "clean slab": {"band_edges_from_the_vacuum_on_a_2x2_mesh_through_Gamma_eV": [-5.05, -3.4]}, "D3's_part_of_heaped_less_flat_which_can_jump_with_coordination_eV": -0.17}, "lone_adatom": {"binding_against_the_free_atom_eV": {"r²SCAN+rVV10": 1.79, "PBEsol": 2.14, "rev-vdW-DF2": 1.34, "HSE06+D3(BJ)": 1.29}, "in_r²SCAN+rVV10": {"each_atom's_nearest_in_the_slab_ang": ["H 1.83, Si 2.35, Si 2.49, Si 2.49, Si 2.57, Si 2.66"], "heights_over_the_clean_slab's_highest_atom_but_H_ang": [-0.05], "largest_move_of_a_slab_atom_but_H_ang": 0.14, "bader_charge_e": 0.13, "atoms'_Hirshfeld_moments_muB": [0.1], "moment_of_the_cell_muB": 1.0, "highest_filled_and_lowest_empty_level_on_the_mesh_from_the_vacuum_eV": [-3.62, -3.42]}}, "free_atom's_unpaired_electrons": {"r²SCAN+rVV10": 1.0, "PBEsol": 1.0, "rev-vdW-DF2": 1.0, "HSE06+D3(BJ)": 1.0}, "bulk_metal_cohesive_energy_eV": {"r²SCAN+rVV10": 4.14, "PBEsol": 4.08, "rev-vdW-DF2": 3.6}, "clean_slab_in_r²SCAN+rVV10": {"band_edges_from_the_vacuum_on_a_2x2_mesh_through_Gamma_eV": [-4.82, -3.58]}, "other_runs": "Those of the lone adatom, the clean slab and the other references are in this pair's record of two atoms, and each smaller cluster's in its own.", "notes_on_the_results": {"doubts": ["The lowest clusters of 2 and 3 lie at another depth than this size's, by over 1.5 Å. So a binding that counts from such a one includes a change of place, and can be large and of either sign.", "With 2, 3 and 4 Cu a reacted structure lies lower in r²SCAN+rVV10, so the intact ones that the energies use are only metastable."]}, "run_times": ["relaxations with a learned potential, and not DFT, 5 runs (88 atoms): 1 to 24 s each on one shared H100.", "search for a cluster's structures on the learned potential PET-MAD-S v1.6.0 (88 atoms): 748 s on 8 vCPUs (AMD EPYC).", "search for a cluster's structures on the learned potential PET-OMat-S v1.0.0 (88 atoms): 464 s on 8 vCPUs (AMD EPYC).", "r²SCAN+rVV10 points of a first look at a cluster, in the DFT code, 9 runs (88 atoms): 64 to 216 s each on 8 vCPUs (AMD EPYC, AMD EPYC 9755, Intel Xeon).", "r²SCAN+rVV10 points of a first look at a cluster (first steps chosen on PET-MAD-S v1.6.0, corrected to them), in the DFT code, 7 runs (88 atoms): 85 to 189 s each on 8 vCPUs (AMD EPYC, AMD EPYC 9755, Intel Xeon).", "r²SCAN+rVV10 points of a first look at a cluster (first steps chosen on PET-OMat-S v1.0.0, corrected to them), in the DFT code, 4 runs (88 atoms): 84 to 285 s each on 8 vCPUs (AMD EPYC, AMD EPYC 9755).", "r²SCAN+rVV10 points that relax a cluster (first steps chosen on PET-OMat-S v1.0.0, corrected to them), in the DFT code (88 atoms): 152 s on 8 vCPUs (AMD EPYC 9755).", "r²SCAN+rVV10 points that relax a cluster, in the DFT code, 2 runs (88 atoms): 83 to 115 s each on 8 vCPUs (AMD EPYC, Intel Xeon).", "r²SCAN+rVV10 points that relax a cluster (first steps chosen on PET-MAD-S v1.6.0, corrected to them), in the DFT code (88 atoms): 44 s on 8 vCPUs (AMD EPYC).", "r²SCAN+rVV10 points that relax a cluster, with the search for lower states, in the DFT code, 2 runs (88 atoms): 251 to 471 s each on 16 vCPUs (Intel Xeon, Intel Xeon 6975P-C).", "r²SCAN+rVV10 points that relax a cluster, with the search for lower states (first steps chosen on PET-MAD-S v1.6.0, corrected to them), in the DFT code (88 atoms): 245 s on 16 vCPUs (AMD EPYC).", "PBEsol points that relax a cluster, with the search for lower states, in the DFT code (88 atoms): 88 s on 16 vCPUs (AMD EPYC).", "rev-vdW-DF2 points that relax a cluster, with the search for lower states, in the DFT code (88 atoms): 241 s on 16 vCPUs (AMD EPYC 9755).", "HSE06+D3(BJ) single point of a cluster on its slab, with the search for lower states, in the DFT code, 2 runs (88 atoms): 41 to 45 s each on one H100.", "r²SCAN+rVV10 single points of a cluster lifted off its slab, with the search for lower states, in the DFT code, 2 runs (4 atoms): 64 to 67 s each on 8 vCPUs (AMD EPYC, AMD EPYC 9755).", "PBEsol points that relax a cluster, with the search for lower states (first steps chosen on PET-MAD-S v1.6.0, corrected to them), in the DFT code (88 atoms): 181 s on 16 vCPUs (AMD EPYC 9755).", "rev-vdW-DF2 points that relax a cluster, with the search for lower states (first steps chosen on PET-MAD-S v1.6.0, corrected to them), in the DFT code (88 atoms): 185 s on 16 vCPUs (Intel Xeon 6975P-C)."]}